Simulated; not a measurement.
{"formula": "Fr2NaLaBr6", "space_group": "Fm-3m", "property": "orbital make-up of the electronic states", "method": {"name": "r²SCAN+rVV10, with Löwdin's projections of the states", "program": "our DFT code", "known_error": "In our tests on 61 crystals, our DFT code and VASP agreed within 0.05 eV on a centre and 1 point on a share nine times in ten, but another choice of orbitals often changes a share by 10 to 60% of itself, and typically moves a centre by 0.1 eV, or by 0.3 for an early metal's d and 0.7 for a metal's p."}, "notes": ["Our DFT code projects the states on free atoms' orbitals, made orthogonal by Löwdin's method, and our own script averages over energy, so counts and shares are approximate.", "A shell's centre is the mean energy of the middle 80% of its filled states, over all its element's atoms, and its marks are the means around their 10% and 90% points. Its count includes its share of the bonds, so a formally empty shell has one too.", "Energies are from the valence-band top, and states are counted down to −12 eV, or −17 for La 5d and Br 4p. A shell may have gaps between its marks, so its centre is a mean and needn't be a level. Weight in a distant band can pull a mark far out, and the centre too.", "The shares of the highest filled and the lowest empty state are means over any states that are degenerate with them. Those within 0.3 eV can differ, since a flatter band nearby can outweigh that state.", "The rest of the states lies in shells that aren't named, such as most elements' outer s, or in no orbital, as between the atoms. Most metals' empty p shells aren't projected on, so their neighbours' counts and shares take in part of that weight.", "The d shell of La is wide enough to take in part of the neighbours' states, so its weight in the filled states can be too high.", "The f shell of La is empty in the free atom, so its count is mixed in from other states, and its weight in the filled states depends much on the projection.", "r²SCAN puts the empty f levels of La too low, so their share of the lowest empty states can be too high.", "These states are calculated without spin–orbit coupling, which would split Br 4p.", "The remaining notes are on the crystal's structure and ground state.", "Nearly all the compounds of Fr from which the hull is built are copies of like elements' compounds, so a missing competing phase is likelier than usual.", "The gap of a halide in r²SCAN+rVV10 is typically 25 to 35% too narrow, by our tests.", "With spin–orbit coupling a gap in r²SCAN+rVV10 is usually too narrow, so it needn't be nearer the real one than the gap without."], "structure": {"cell": {"a": 11.5}, "sites": [["Fr", "8c", 0.25, 0.25, 0.25], ["Na", "4a", 0, 0, 0], ["La", "4b", 0.5, 0.5, 0.5], ["Br", "24e", 0.2474, 0, 0]], "relaxed_in": "r²SCAN+rVV10", "starting_structure": "a guess, made by putting other elements into another crystal's structure, with its cell estimated from like compounds, by learned potentials and a fit to DFT's volumes"}, "values": {"filled_shells": {"La 5d": {"electrons_per_atom": 1.7, "centre_eV": null, "lower_mark_eV": null, "upper_mark_eV": -0.9}, "La 4f": {"electrons_per_atom": 0.2, "centre_eV": -0.59, "lower_mark_eV": -1.2, "upper_mark_eV": -0.3}, "Br 4p": {"electrons_per_atom": 5.6, "centre_eV": -0.93, "lower_mark_eV": -1.9, "upper_mark_eV": -0.3}}, "shares_within_0.3_eV_of_the_valence_band_top_percent": {"Br 4p": 98, "the rest": 1}, "shares_within_0.3_eV_of_the_conduction_band_bottom_percent": {"La 4f": 96, "Br 4p": 2, "La 5d": 1, "the rest": 2}, "shares_of_the_highest_filled_state_percent": {"Br 4p": 100}, "shares_of_the_lowest_empty_state_percent": {"La 4f": 98, "the rest": 2}}, "ground_state": {"method": "r²SCAN+rVV10", "program": "our DFT code", "energy_above_hull_meV_per_atom": 4, "magnetic_order": "none"}, "notes_on_the_results": {"notes": ["Part of La 5d lies far down, among the s bands, which pull its lower mark down to −13.0 eV, and can pull its centre too, which comes out at −2.69 eV, so neither is given as a value."]}, "run_times": {"this_property": ["Our DFT code, r²SCAN+rVV10 single point with density of states (10 atoms, 4×4×4 k-mesh, 9×9×9 k-mesh for the density of states): 27 s on 16 vCPUs (Intel Xeon)."]}}